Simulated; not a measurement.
{"subject": "Segregation of Bi to the Σ13 (431)[-111] symmetric tilt boundary of Mo (bcc)", "series": ["Guests at the Σ13 (431)[-111] symmetric tilt boundary of Mo (bcc), in which the guest changes", "Bi at the grain boundaries of Mo (bcc), in which the boundary changes", "Bi at the Σ13 (431)[-111] symmetric tilt boundary of bcc metals, in which the host changes"], "method": "Plane-wave PAW r²SCAN, at a cutoff of 450 eV, with no spin–orbit coupling, zero-point energy or entropy. The periodic cell has 160 sites and one guest for every 1.01 nm² of the boundary, 10.3 Å from its images. Its size is fixed, and its second boundary, whose atoms are held, is 12.6 Å away. The learned potential PET-MAD proposed forms at the boundary from 21 starts. r²SCAN relaxed 6 of those forms, mostly the likeliest to be lowest. The perfect crystal, in a cell of 128 sites, was searched likewise. The starts had the guest both on sites and in holes, and an atom that it replaces goes to the perfect crystal. A guest beside a vacancy wasn't tried, and a large one may lie lower there. Relaxations ran to 0.015 eV/Å, looser than the program's default, on 4 k-points with a Gaussian smearing of 0.25 eV. Each energy is a single point on 24 k-points, at a smearing of 0.15 eV, with a search for lower electronic states, extrapolated to no smearing. In those the program solves a few k-points and interpolates to the rest, which isn't its default, and the search's trials take a coarser mesh. The other cells' meshes are about as dense. The other methods are such single points on r²SCAN's lowest structures, scaled to their own volume of Mo: PBEsol (300 eV, lengths × 0.9932) and RPBE (300 eV, lengths × 1.008). Neighbours are an element's atoms up to 1.25 times as far as its nearest. A segregation energy is a form's energy less that of the guest's lowest form in the perfect crystal, so a negative one means that the boundary binds it. Whether the guest would dissolve or precipitate isn't tested.", "known_errors": "In our tests on 14 cases in metals, twice the area moved the lowest segregation energy by 0.04 eV on average (6% of the mean size, and at most 0.20 eV), and the change in the work of separation by 0.05 eV on average (5% of the mean size, and at most 0.39 eV). Harder searches on other potentials found a form over 0.05 eV lower, in the bulk or at the boundary, in none of 40 random cases, and on the faces in 1 of 40.", "lab_check": "This sort missed its lab check, of segregation energies in metals. Differences between guests' enthalpies in one metal were off by 0.43 eV, or 139% of their measured size. The median of three of our higher-energy boundaries stood for a polycrystal. Ours is the lowest site's energy at 0 K, while a measurement is made hot, and averages over many sites.", "clean_boundary": {"method": "r²SCAN", "crystal": "bcc", "sigma": 13, "disorientation_deg": 27.8, "energy_J_m2": 1.931, "excess_volume_A": 0.25, "work_of_separation_J_m2": 4.53, "roomiest_hole_radius_A": 2.06, "roomiest_hole_radius_in_the_bulk_A": 1.76, "repeat_in_coincidence_cells": 1, "found_by": "A search of 2,399 trials on interatomic potentials, ranked by the learned PET-MAD, varied the grains' slide, the boundary's number of atoms and its repeat, at the crystal's composition. r²SCAN relaxed the lowest candidates, and this is the lowest of those that ended soundly, or the simplest that ties with it."}, "in_the_perfect_crystal": [{"form": "in place of Mo", "r²SCAN": {"site_without_the_guest": {"neighbours": "14 Mo at a mean 2.91 Å", "Voronoi_volume_A3": 15.6}, "guest_to_neighbours_A": {"Mo": [2.82, 2.82, 2.82, 2.82, 2.82, 2.82, 2.82, 2.82, 3.16, 3.16, 3.16, 3.16, 3.16, 3.16]}, "guest_Voronoi_volume_A3": 16.9, "largest_move_of_the_host_A": 0.09, "guest_Bader_charge_e": -0.39}}], "at_the_boundary": [{"form": "in place of Mo, 0.9 Å from the plane (the roomiest site)", "such_places_per_nm2": 7.9, "r²SCAN": {"site_without_the_guest": {"neighbours": "12 Mo at a mean 2.95 Å", "Voronoi_volume_A3": 17.7}, "guest_to_neighbours_A": {"Mo": [2.79, 2.84, 2.88, 2.9, 2.91, 2.99, 3.02, 3.11, 3.14, 3.2, 3.35, 3.38, 3.41]}, "guest_Voronoi_volume_A3": 19.3, "largest_move_of_the_host_A": 0.15, "guest_Bader_charge_e": -0.25, "segregation_energy_eV": -1.34}}, {"form": "in place of Mo, 1.7 Å from the plane", "such_places_per_nm2": 7.9, "r²SCAN": {"site_without_the_guest": {"neighbours": "9 Mo at a mean 2.78 Å", "Voronoi_volume_A3": 16.4}, "guest_to_neighbours_A": {"Mo": [2.63, 2.76, 2.79, 2.82, 2.87, 2.88, 2.94, 2.99, 3.03, 3.11, 3.29]}, "guest_Voronoi_volume_A3": 18.0, "largest_move_of_the_host_A": 0.18, "guest_Bader_charge_e": -0.39, "segregation_energy_eV": -0.61}}, {"form": "in place of Mo, 2.3 Å from the plane", "such_places_per_nm2": 7.9, "r²SCAN": {"site_without_the_guest": {"neighbours": "11 Mo at a mean 2.84 Å", "Voronoi_volume_A3": 16.2}, "guest_to_neighbours_A": {"Mo": [2.68, 2.77, 2.79, 2.83, 2.85, 2.89, 2.96, 2.98, 3.02, 3.23, 3.26, 3.27]}, "guest_Voronoi_volume_A3": 18.1, "largest_move_of_the_host_A": 0.22, "guest_Bader_charge_e": -0.36, "segregation_energy_eV": -0.6}}, {"form": "in place of Mo, 0.6 Å from the plane (the tightest site)", "such_places_per_nm2": 7.9, "r²SCAN": {"site_without_the_guest": {"neighbours": "10 Mo at a mean 2.78 Å", "Voronoi_volume_A3": 15.5}, "guest_to_neighbours_A": {"Mo": [2.63, 2.7, 2.8, 2.82, 2.83, 2.84, 2.96, 3.02, 3.02, 3.13, 3.19, 3.29]}, "guest_Voronoi_volume_A3": 17.4, "largest_move_of_the_host_A": 0.21, "guest_Bader_charge_e": -0.53, "segregation_energy_eV": -0.48}}, {"form": "in place of Mo, 3.5 Å from the plane", "such_places_per_nm2": 7.9, "r²SCAN": {"site_without_the_guest": {"neighbours": "14 Mo at a mean 2.92 Å", "Voronoi_volume_A3": 15.9}, "guest_to_neighbours_A": {"Mo": [2.74, 2.81, 2.81, 2.82, 2.91, 2.92, 2.99, 3.07, 3.1, 3.13, 3.28, 3.3, 3.34, 3.42]}, "guest_Voronoi_volume_A3": 18.2, "largest_move_of_the_host_A": 0.58, "guest_Bader_charge_e": -0.38, "segregation_energy_eV": -0.13}}, {"form": "in place of Mo, 2.9 Å from the plane", "such_places_per_nm2": 7.9, "r²SCAN": {"site_without_the_guest": {"neighbours": "14 Mo at a mean 2.90 Å", "Voronoi_volume_A3": 15.5}, "guest_to_neighbours_A": {"Mo": [2.76, 2.78, 2.8, 2.81, 2.82, 2.86, 2.87, 2.9, 2.97, 3.12, 3.14, 3.18, 3.2, 3.24]}, "guest_Voronoi_volume_A3": 16.8, "largest_move_of_the_host_A": 0.15, "guest_Bader_charge_e": -0.37, "segregation_energy_eV": -0.1}}], "lowest_form": {"segregation_energy_eV": {"r²SCAN": -1.34, "PBEsol": -1.33, "RPBE": -1.33}, "agreement": "The methods agree on the sign. In r²SCAN, PBEsol and RPBE the boundary binds the guest. They span 0.01 eV, or 1% of the largest."}, "cohesion": {"method": "The cell is parted at the weakest cut that was found for the clean boundary (others may be as weak) by 13 Å of vacuum, with a dipole correction, and relaxed. The change in the work of separation is the guest's energy on the faces less that in its lowest form at the boundary (Rice and Wang's measure), so a positive one strengthens it and a negative one embrittles it. This is ideal brittle parting, with no plasticity, and it matters only as far as the guest gathers there. r²SCAN relaxed 4 of the potential's forms on the faces.", "lab_check": "This sort passed its lab check, of the sign of a guest's effect on cohesion in metals. Most of those measurements are loose, and the size of the change is unchecked.", "with_the_guest_in_its_lowest_form_on_or_just_under_either_face": {"form": "added, 1.0 Å beyond the outermost plane of a face", "r²SCAN": {"guest_to_neighbours_A": {"Mo": [2.9, 2.93, 2.95, 3.22, 3.22, 3.22]}, "largest_move_of_the_host_A": 0.09, "guest_Bader_charge_e": -0.34, "change_in_work_function_eV": 0.0, "segregation_energy_eV": -4.67}, "change_in_work_of_separation_eV_per_guest": {"r²SCAN": -3.33, "PBEsol": -3.16, "RPBE": -3.16}, "at_this_coverage": {"r²SCAN": {"J_m2": -0.53, "percent_of_the_clean_work": -11.6}}, "agreement": "The methods agree on the sign. In r²SCAN, PBEsol and RPBE it lowers the work of separation of the boundary. They span 0.17 eV, or 5% of the largest."}, "with_the_guest_left_where_that_cut_finds_it": {"form": "in place of Mo, 0.4 Å beyond the outermost plane of a face", "r²SCAN": {"site_without_the_guest": {"neighbours": "10 Mo at a mean 2.85 Å"}, "guest_off_that_site_A": 0.91, "guest_to_neighbours_A": {"Mo": [2.91, 2.91, 2.93, 2.96, 3.18, 3.25, 3.37, 3.47]}, "largest_move_of_the_host_A": 0.11, "guest_Bader_charge_e": -0.37, "change_in_work_function_eV": -0.08, "segregation_energy_eV": -3.9}, "change_in_work_of_separation_eV_per_guest": {"r²SCAN": -2.56, "PBEsol": -2.46, "RPBE": -2.45}, "at_this_coverage": {"r²SCAN": {"J_m2": -0.41, "percent_of_the_clean_work": -8.9}}, "agreement": "The methods agree on the sign. In r²SCAN, PBEsol and RPBE it lowers the work of this parting, which isn't the easiest. They span 0.11 eV, or 4% of the largest."}}, "structure": {"about": "The lowest form at the boundary, relaxed in r²SCAN, in Å, from the guest outwards. The boundary is normal to z.", "cell": [[10.915, 0.0, 0.0], [-4.548, 9.276, 0.0], [0.0, 0.0, 25.211]], "atoms": "Bi 0.00 0.00 0.00; Mo -0.82 2.67 0.08; Mo 2.82 -0.03 -0.25; Mo -2.87 -0.09 -0.24; Mo -1.32 -2.22 1.33; Mo 1.45 -2.16 1.30; Mo 0.90 1.69 -2.30; Mo 0.76 -2.71 -1.08; Mo -0.99 -0.83 -2.83; Mo -0.50 -0.45 3.07; Mo 1.94 2.54 0.07; Mo -1.83 1.65 -2.27; Mo 1.23 2.00 2.44; Mo 1.75 -0.81 -2.81; Mo -1.51 2.00 2.43; Mo -1.98 -2.70 -1.05; Mo 2.24 -0.43 3.03; Mo -3.55 2.50 0.06; Mo -3.22 -0.44 3.02; Mo 3.51 -2.66 -1.05; Mo -0.02 4.22 -1.68; Mo 3.64 1.65 -2.27; Mo -3.71 -0.81 -2.78; Mo 0.43 -2.99 3.65; Mo -4.03 -2.15 1.30; Mo -0.03 0.96 -4.71; Mo -0.05 -3.32 -3.50; Mo 4.17 -2.14 1.30; Mo 0.38 4.60 1.60; Mo 3.95 1.97 2.41; Mo 0.40 1.33 4.87; Mo -2.30 -3.00 3.63; Mo -4.24 1.97 2.41; Mo 2.72 4.21 -1.65; Mo -2.76 4.22 -1.65; Mo 4.50 -0.81 -2.80; Mo -4.57 1.66 -2.28; Mo -2.36 4.62 1.61; Mo 5.43 -0.04 -0.23; Mo -0.96 3.47 -4.11; Mo 2.68 -3.31 -3.49; Mo 2.70 0.96 -4.71; Mo -2.76 0.96 -4.71; Mo -2.34 1.33 4.86; Mo -2.78 -3.32 -3.50; Mo 0.86 -1.53 -5.31; Mo 1.78 3.46 -4.11; Mo 3.15 -2.98 3.64; Mo -0.54 3.84 4.16; Mo 3.10 4.58 1.59; Mo 1.32 -1.18 5.47; Mo -1.41 -1.17 5.46; Mo -1.87 -1.52 -5.29; Mo 4.97 -0.44 3.01; Mo 3.13 1.32 4.86; Mo 2.19 3.83 4.15; Mo -3.67 3.45 -4.10; Mo -3.26 3.83 4.16; Mo 3.58 -1.53 -5.30; Mo -6.26 2.51 0.07; Mo 6.20 -2.67 -1.04; Mo 4.04 -1.17 5.46; Mo -4.14 -1.18 5.46; Mo -5.07 4.58 1.60; Mo -5.48 4.19 -1.66; Mo -0.49 -3.68 6.07; Mo -5.06 1.32 4.85; Mo 0.85 2.75 -6.56; Mo -4.60 -1.53 -5.30; Mo -0.96 0.24 -7.16; Mo 5.42 -3.31 -3.50; Mo -0.94 -4.04 -5.96; Mo -5.48 0.96 -4.71; Mo -1.88 2.75 -6.56; Mo -0.50 0.60 7.33; Mo 1.77 0.25 -7.16; Mo 1.79 -4.04 -5.97; Mo 2.24 -3.68 6.07; Mo 1.30 3.11 6.66; Mo -1.43 3.11 6.66; Mo 5.88 -2.98 3.64; Mo 2.24 0.60 7.33; Mo -3.22 -3.68 6.07; Mo 3.57 2.75 -6.56; Mo -3.22 0.60 7.33; Mo -3.68 0.24 -7.16; Mo -0.05 -2.26 -7.77; Mo 0.38 -1.89 7.92; Mo -5.99 3.83 4.15; Mo -6.41 3.46 -4.11; Mo -4.16 3.11 6.66; Mo 4.50 0.25 -7.16; Mo -2.34 -1.89 7.92; Mo -4.61 2.75 -6.56; Mo 4.52 -4.04 -5.96; Mo 2.68 -2.26 -7.77; Mo -2.78 -2.26 -7.78; Mo 4.97 -3.68 6.07; Mo 3.12 -1.89 7.92; Mo 4.96 0.60 7.33; Mo -0.08 2.06 -8.99; Mo 0.41 2.38 9.14; Mo 2.65 2.06 -8.99; Mo -2.81 2.06 -8.99; Mo -0.93 4.51 -8.48; Mo 0.84 -0.50 -9.60; Mo 1.31 -4.39 8.52; Mo -1.42 -4.39 8.52; Mo -2.32 2.38 9.13; Mo 5.41 -2.26 -7.77; Mo 1.79 4.51 -8.48; Mo -1.89 -0.49 -9.60; Mo 1.34 -0.12 9.84; Mo -1.39 -0.12 9.84; Mo 3.14 2.38 9.13; Mo 5.84 -1.89 7.92; Mo -6.89 3.11 6.66; Mo 7.25 -4.03 -5.97; Mo 3.57 -0.49 -9.60; Mo -3.66 4.51 -8.48; Mo 4.04 -4.39 8.52; Mo 4.07 -0.12 9.84; Mo -0.86 -2.90 -10.21; Mo -4.61 -0.49 -9.60; Mo -4.12 -0.12 9.84; Mo -0.53 -2.58 10.35; Mo -5.05 2.38 9.13; Mo -5.53 2.05 -8.99; Mo 1.87 -2.90 -10.21; Mo 2.19 -2.58 10.35; Mo -3.26 -2.58 10.35; Mo -3.59 -2.90 -10.21; Mo -1.09 1.20 -11.31; Mo 1.63 1.20 -11.31; Mo -6.39 4.51 -8.48; Mo 4.60 -2.90 -10.21; Mo 0.87 3.75 -11.03; Mo -0.40 1.74 11.57; Mo 6.77 -4.39 8.52; Mo 4.92 -2.58 10.35; Mo 1.30 4.14 10.96; Mo -1.86 3.75 -11.03; Mo -1.43 4.14 10.96; Mo 2.32 1.74 11.57; Mo -3.82 1.20 -11.31; Mo -3.13 1.74 11.57; Mo 4.36 1.20 -11.31; Mo 3.60 3.75 -11.03; Mo 0.41 -0.89 12.39; Mo -4.16 4.14 10.96; Mo -4.59 3.75 -11.03; Mo -2.32 -0.89 12.39; Mo 3.14 -0.89 12.39; Mo 1.18 -3.44 -12.54; Mo -5.86 1.74 11.57; Mo -1.55 -3.44 -12.54; Mo 3.91 -3.44 -12.54; Mo -6.89 4.14 10.96; Mo 5.87 -0.89 12.39; Mo 6.64 -3.44 -12.54"}, "run_times": ["relaxations with the learned potential PET-MAD, which propose the guest's sites, 3 runs (128 to 160 atoms): 94 to 153 s each on 16 vCPUs (AMD EPYC, Intel Xeon).", "r²SCAN relaxation, 13 runs (128 to 160 atoms): 174 to 1,983 s each on 8 vCPUs (AMD EPYC, Intel Xeon).", "r²SCAN single point, with a search for lower electronic states, in the DFT code, 3 runs (128 to 160 atoms): 340 to 1,703 s each on 16 vCPUs (AMD EPYC, Intel Xeon).", "PBEsol stresses of the perfect crystal, for its lattice, in the DFT code (1 atoms): 5 s on 16 vCPUs (AMD EPYC).", "PBEsol single point, with a search for lower electronic states, in the DFT code, 2 runs (128 atoms): 144 to 268 s each on 16 vCPUs (AMD EPYC, Intel Xeon).", "RPBE stresses of the perfect crystal, for its lattice, in the DFT code (1 atoms): 4 s on 16 vCPUs (AMD EPYC).", "RPBE single point, with a search for lower electronic states, in the DFT code, 2 runs (128 atoms): 100 to 184 s each on 16 vCPUs (AMD EPYC).", "r²SCAN single point, with a search for lower electronic states, in the DFT code, 9 runs (160 to 161 atoms): 42 to 106 s each on one H100.", "PBEsol single point, with a search for lower electronic states, in the DFT code, 3 runs (160 to 161 atoms): 31 to 39 s each on one H100.", "PBEsol single point, with a search for lower electronic states, in the DFT code, 2 runs (160 atoms): 20 to 32 s each on one H200.", "RPBE single point, with a search for lower electronic states, in the DFT code, 3 runs (160 to 161 atoms): 35 to 38 s each on one H100.", "RPBE single point, with a search for lower electronic states, in the DFT code, 2 runs (160 atoms): 21 to 28 s each on one H200.", "r²SCAN relaxation, 5 runs (160 to 161 atoms): 354 to 1,039 s each on 16 vCPUs (AMD EPYC, AMD EPYC 9755, Intel Xeon 6975P-C).", "r²SCAN relaxation (160 atoms): 20 s on one H100.", "r²SCAN single point, with a search for lower electronic states, in the DFT code (160 atoms): 69 s on one H200."]}